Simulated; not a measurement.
{"property": "local vibrational modes of a defect", "host": "cuprite Cu₂O", "formula": "Cu2O", "defect": "Na on a site of Cu paired with an interstitial H", "symbol": "Na_Cu–H_i", "charge": "+1", "space_group_of_the_host": "Pn-3m", "series": ["Local modes of an interstitial H paired with another defect, in cuprite Cu₂O", "Local modes of Na_Cu–H_i in cuprite Cu₂O, by charge", "Local modes of Na_Cu–H_i(+1) across hosts"], "method": "Every value is calculated by DFT, and not measured, in the plane-wave PAW program VASP 6.6.1, and is in the meta-GGA r²SCAN unless it's under another method's name. The cell has 72 sites, on the lattice of r²SCAN in our DFT code, with one mean-value k-point, a cutoff of 500 eV and the PAW files Cu_GW, H_GW, Na_pv and O_GW_new. Its charge has a uniform background, and its forces no correction for that. Each run began with a rough one in PBEsol, from neutral atoms, whose mismatch in charge can set off a BRMIX warning there. The form and spin that it starts from were the lowest at this charge in HSE06, in a search of many sites, shapes and spins in our DFT code, on an earlier build, in which this charge is stable for some Fermi levels. That leaves out states whose carrier spreads into the host's bands. Such a search misses a lower form in about 4% of cases. r²SCAN relaxed that start, and moved the light atom (H#1) by ±0.02 Å along three axes. The other force constants began as the perfect supercell's in r²SCAN, with guessed springs for new bonds. Those that a local mode needs were then calculated, by further moves along it, until at least 95% of it lay along calculated moves. That analysis is by our own code. To compare methods, the screened hybrid HSE06 and the GGAs PBEsol and RPBE were each set to relax the defect in that cell, and to move it there along the highest of those modes, up to three (only the highest of a degenerate set), allowing for a small change in their shape. All keep that one lattice. Each method's own would change its values. A stretch's anharmonic levels solve Schrödinger's equation on r²SCAN's curve along that mode alone. That leaves out its coupling to bends, rotation and the neighbours' own motion, which matters most for H between two atoms or in a strong hydrogen bond. There is no dispersion term, spin–orbit coupling, temperature or zero-point expansion of the lattice.", "lab_check": "For modes of H, r²SCAN passed a check against 43 measured lines, mostly stretches, in Si, Ge, III–V and II–VI compounds and oxides. Taking the anharmonic fundamental where one is given, it was 3.3% off on average and 12% at worst, and its changes between defects in one host were 15% off, with the right sign in all 61 that were over 3%. Ten of those stretches have only a harmonic value, which was 5% too high on average. With the same anharmonic shifts, HSE06 was about 4% off (mostly too high), PBEsol 6% (mostly too low) and RPBE 3%. Over both H and heavier atoms, 45 isotope shifts were 4.6% off. Most of the measured lines were read in abstracts, reviews and tables, and no mode in a gap of the host's bands was among them.", "known_error": "In 95 defects in oxides, nitrides and other crystals with wide gaps, a cell of about twice this size changed local modes by 0.5% on average and 2.6% at most, but for one that relaxed otherwise. A 2×2×2 k-mesh changed those of about 120 defects by 0.2% on average and 3% at most. Harder PAW files at 950 eV changed 115 defects' modes by 0.5% on average and 7% at most. Moving every atom changed three defects' by at most 0.2%. A mode near a band's edge can count as local in one cell and not in another, and one can be missed if it's weakly localised, above all in a gap, or if it lies mostly on a displaced neighbour. Under 1,000 cm⁻¹ HSE06's values, which come from its forces, are now and then rough. ", "definitions": "A local mode here lies outside the perfect crystal's phonon bands (over 1% above their top, or in a gap and 2.5% clear of them), and has at least 30% of its kinetic energy on the light atoms and their neighbours. The defect's other atoms may have modes of their own, which are given apart, and only where they were calculated and lie over 2% above the bands. The point group is that of the atoms within about 3 Å of the defect, to 0.05 Å. Modes that it makes degenerate are given as one, at their mean, since the cell's shape and its k-points can split them, and can lower the point group too. Wavenumbers are harmonic unless they're called anharmonic, and are for each element's commonest isotope. Whether a mode shows in infrared absorption or Raman scattering isn't calculated. A light atom's force constants and own wavenumbers are with every other atom held, along its three principal axes, and aren't lines of a spectrum. Its quartiles are those of the wavenumbers among which its kinetic energy along that axis is shared once all atoms move. Inside the host's bands these are rough, since they rest mostly on the perfect crystal's force constants, and are no sharp lines. A small v is a vacancy.", "notes": ["In the search r²SCAN preferred a somewhat different structure, so in r²SCAN this one may be metastable.", "RPBE has no values, as by our test it relaxed to another structure, or put the unpaired electrons elsewhere."], "structure_in_r²SCAN": {"shape": "One Na lies between the sites, with 4 O at 2.17 to 2.36 Å, 1 H at 2.22 Å and 3 Cu at 2.59 to 2.81 Å. One H lies between the sites, with 1 O at 0.98 Å. A 2-fold site of Cu is empty, 1.30 Å from the Na and 1.14 Å from the H. Those two atoms are 2.22 Å apart. Of the host's other atoms, these have drawn together: Cu–Cu from 3.00 to 2.37 Å.", "point_group": "C1", "atoms_Å": {"H#1": "0.000 0.000 0.000", "O#2": "-0.351 0.902 -0.173", "Na#3": "0.739 0.951 1.861", "Cu#4": "0.660 2.811 3.666", "Cu#5": "-1.686 1.998 0.747", "Cu#6": "0.719 2.035 -1.257"}, "largest_force_left_eV/Å": 0.007}, "electrons_in_r²SCAN": {"net_spin_μB": 0, "least_gap_within_one_spin_at_the_k_point_eV": 1.12, "energies_of_other_net_spins_above_it_unrelaxed_eV": {"2 μB": 1.09}}, "top_of_the_host's_phonon_bands_in_r²SCAN": "648 cm⁻¹, from the force constants of a perfect cell of 120 sites. Those lack the long-range field of the longest longitudinal optical waves, which may lie higher, or in a gap. Without that field a gap among the optical bands can also close, and a mode in it then isn't listed.", "local_modes": [{"r²SCAN_wavenumber_cm⁻¹": 3368, "degeneracy": 1, "lies": "420% above the host's phonon bands", "motion": "It mainly stretches O#2–H#1.", "shares_of_its_kinetic_energy": {"H#1": 0.94, "O#2": 0.06}, "moves_for_a_longest_of_1": {"H#1": "0.37 -0.91 0.20", "O#2": "-0.02 0.06 -0.01"}, "changes_of_bonds_with_those_moves": {"H#1–O#2": 1.06}, "direction_of_H#1's_move": "25° from a ⟨100⟩ direction", "isotopes_in_r²SCAN": [{"change": "D in place of H at H#1", "wavenumber_cm⁻¹": 2453, "shift_cm⁻¹": -915.7, "ratio_of_H's_to_D's": 1.373}, {"change": "¹⁸O in place of ¹⁶O at O#2", "wavenumber_cm⁻¹": 3357, "shift_cm⁻¹": -11.1}], "anharmonic_in_r²SCAN": {"fundamental_cm⁻¹": 3101, "change_from_the_harmonic_%": -7.9, "first_overtone_cm⁻¹": 5897, "fundamental_with_D_cm⁻¹": 2314, "ratio_of_H's_to_D's": 1.34, "change_in_O#2–H#1_in_Å_and_energy_in_eV": ["-0.261 2.901", "-0.131 0.482", "0.000 0.000", "0.131 0.241", "0.261 0.689", "0.392 1.104", "0.523 1.408"], "notes": ["Of the terms that are left out, the neighbours' giving way to its mean pull would by itself lower it by roughly 2%."]}, "by_method_cm⁻¹": {"r²SCAN": 3368, "HSE06": 3551, "PBEsol": 3138}, "methods'_range_as_%_of_their_mean": 12.3}, {"r²SCAN_wavenumber_cm⁻¹": 846, "degeneracy": 1, "lies": "31% above the host's phonon bands", "motion": "H#1 moves across its bond to O#2: a bend, or wag.", "shares_of_its_kinetic_energy": {"H#1": 0.97}, "moves_for_a_longest_of_1": {"H#1": "-0.41 -0.35 -0.84"}, "changes_of_bonds_with_those_moves": {"H#1–Na#3": 1.02}, "direction_of_H#1's_move": "22° from a ⟨111⟩ direction", "isotopes_in_r²SCAN": [{"change": "D in place of H at H#1", "no_value": "It then mixes with other modes, or no longer counts as local."}], "by_method_cm⁻¹": {"r²SCAN": 846, "HSE06": 929, "PBEsol": 801}, "methods'_range_as_%_of_their_mean": 14.9}, {"r²SCAN_wavenumber_cm⁻¹": 750, "degeneracy": 1, "lies": "16% above the host's phonon bands", "motion": "H#1 moves across its bond to O#2: a bend, or wag.", "shares_of_its_kinetic_energy": {"H#1": 0.77, "O#2": 0.22}, "moves_for_a_longest_of_1": {"H#1": "-0.85 -0.26 0.46", "O#2": "0.10 0.01 -0.08"}, "direction_of_H#1's_move": "22° from a ⟨110⟩ direction", "isotopes_in_r²SCAN": [{"change": "D in place of H at H#1", "no_value": "It then mixes with other modes, or no longer counts as local."}, {"change": "¹⁸O in place of ¹⁶O at O#2", "wavenumber_cm⁻¹": 741, "shift_cm⁻¹": -8.8}], "by_method_cm⁻¹": {"r²SCAN": 750, "HSE06": 767, "PBEsol": 741}, "methods'_range_as_%_of_their_mean": 3.4}, {"r²SCAN_wavenumber_cm⁻¹": 456, "degeneracy": 1, "lies": "in the gap between the host's phonon bands, from 361 to 526 cm⁻¹", "motion": "It's mostly a motion of other atoms, with under a tenth of its kinetic energy on H#1.", "shares_of_its_kinetic_energy": {"O#2": 0.68, "H#1": 0.08, "Cu#6": 0.06}, "moves_for_a_longest_of_1": {"H#1": "0.67 0.40 -0.62", "O#2": "0.54 0.48 0.02", "Cu#6": "-0.06 -0.07 0.06"}, "isotopes_in_r²SCAN": [{"change": "D in place of H at H#1", "wavenumber_cm⁻¹": 442, "shift_cm⁻¹": -13.8, "ratio_of_H's_to_D's": 1.031}, {"change": "¹⁸O in place of ¹⁶O at O#2", "wavenumber_cm⁻¹": 438, "shift_cm⁻¹": -17.8}]}, {"r²SCAN_wavenumber_cm⁻¹": 420, "degeneracy": 1, "lies": "in the gap between the host's phonon bands, from 361 to 526 cm⁻¹", "motion": "It's mostly a motion of other atoms, with under a tenth of its kinetic energy on H#1.", "shares_of_its_kinetic_energy": {"O#2": 0.69, "Cu#6": 0.07, "H#1": 0.05, "Na#3": 0.03}, "moves_for_a_longest_of_1": {"H#1": "0.66 0.40 -0.64", "O#2": "-0.15 0.04 -0.88", "Na#3": "0.08 0.05 0.11", "Cu#6": "-0.06 -0.09 0.08"}, "changes_of_bonds_with_those_moves": {"H#1–Na#3": 0.28}, "isotopes_in_r²SCAN": [{"change": "D in place of H at H#1", "wavenumber_cm⁻¹": 403, "shift_cm⁻¹": -17.1, "ratio_of_H's_to_D's": 1.042}, {"change": "¹⁸O in place of ¹⁶O at O#2", "wavenumber_cm⁻¹": 404, "shift_cm⁻¹": -16.6}]}, {"r²SCAN_wavenumber_cm⁻¹": 373, "degeneracy": 1, "lies": "in the gap between the host's phonon bands, from 361 to 526 cm⁻¹, but so near them that the longest longitudinal optical waves, which the cell lacks, may reach it", "motion": "It's mostly a motion of other atoms, with under a tenth of its kinetic energy on H#1.", "shares_of_its_kinetic_energy": {"O#2": 0.54, "Cu#5": 0.16, "H#1": 0.07}, "moves_for_a_longest_of_1": {"H#1": "0.82 -0.41 -0.40", "O#2": "0.39 -0.53 -0.14", "Na#3": "0.06 0.00 0.07", "Cu#5": "-0.09 0.12 0.10", "Cu#6": "0.02 0.04 -0.03"}, "changes_of_bonds_with_those_moves": {"H#1–Na#3": 0.31}, "isotopes_in_r²SCAN": [{"change": "D in place of H at H#1", "no_value": "It then mixes with other modes, or no longer counts as local."}, {"change": "¹⁸O in place of ¹⁶O at O#2", "no_value": "It then mixes with other modes, or no longer counts as local."}]}], "light_atoms_in_r²SCAN": [{"atom": "H#1", "neighbours_Å": {"O#2": 0.983, "Na#3": 2.217}, "angle_between_them_°": 83, "principal_axes": [{"axis": "-0.37 0.91 -0.20", "force_constant_eV/Å²": 39.6, "own_wavenumber_cm⁻¹": 3268, "quartiles_cm⁻¹": [3370, 3370, 3370]}, {"axis": "0.45 0.37 0.81", "force_constant_eV/Å²": 2.59, "own_wavenumber_cm⁻¹": 835, "quartiles_cm⁻¹": [850, 850, 850]}, {"axis": "0.81 0.21 -0.55", "force_constant_eV/Å²": 1.74, "own_wavenumber_cm⁻¹": 686, "quartiles_cm⁻¹": [750, 750, 750]}], "harmonic_zero_point_energy_saved_by_D_meV": 84}], "bonds_by_method_Å": {"H#1–O#2": {"r²SCAN": 0.983, "HSE06": 0.974, "PBEsol": 1.002}}, "host_crystal": {"primitive_cell_Å": ["4.2470 0.0000 0.0000", "0.0000 4.2470 0.0000", "0.0000 0.0000 4.2470"], "supercell_matrices": {"72 sites": [[2, -1, -1], [-2, -1, -1], [1, 1, -2]]}}, "run_times": ["r²SCAN relaxation, force constants and local modes, in VASP, in the small cell (73 atoms): 5,957 s on 16 vCPUs (Intel Xeon).", "HSE06 relaxation and displacements, in VASP, in the small cell (73 atoms): 4,425 s on 32 vCPUs (Intel Xeon).", "PBEsol relaxation and displacements, in VASP, in the small cell (73 atoms): 1,014 s on 16 vCPUs (AMD EPYC).", "RPBE relaxation and displacements, in VASP, in the small cell (73 atoms): 3,720 s on 16 vCPUs (Intel Xeon).", "r²SCAN single point at another spin, in VASP, in the small cell (73 atoms): 355 s on 16 vCPUs (AMD EPYC)."]}